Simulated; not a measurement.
{"formula": "SrAu5Ga", "space_group": "I-4m2", "property": "plasma frequency and Fermi velocity", "method": {"name": "r²SCAN", "program": "The DFT code and BoltzTraP2 26.3.1", "known_error": "In our tests on 28 metals, its plasma frequencies missed the measured ones by 13% in the median and were mostly too high, most of all in the magnets Fe and FeSn, at 1.7 and 2.6 times the measured."}, "notes": ["BoltzTraP2 interpolated the bands from 943 irreducible k-points. The sums over the Fermi surface are at 300 K, without spin–orbit coupling. The plasma frequency is Drude's, unscreened. All electrons are taken to have one mean free path λ, which isn't calculated. Correlations that make electrons heavier are left out."], "values": {"plasma_frequency_eV": 4.47, "rms_fermi_velocity_1e5_m_per_s": 7.04, "resistivity_times_mean_free_path_1e-16_ohm_m2": 19.1, "lowest_plasma_frequency_eV": 4.35, "highest_plasma_frequency_eV": 4.53, "resistivity_times_mean_free_path_along_best_axis_1e-16_ohm_m2": 18.2, "resistivity_times_mean_free_path_along_worst_axis_1e-16_ohm_m2": 21.3}, "structure": {"cell": {"a": 7.218, "c": 5.325}, "sites": [["Sr", "2a", 0, 0, 0], ["Au", "2c", 0, 0.5, 0.25], ["Au", "8g", 0.3056, 0.3056, 0], ["Ga", "2d", 0, 0.5, 0.75]], "relaxed_in": "r²SCAN", "starting_structure": "a guess, made by putting other elements into another crystal's structure, and relaxing or resizing it with learned potentials"}, "ground_state": {"method": "r²SCAN", "program": "dft", "energy_above_hull_meV_per_atom": 27, "magnetic_order": "none"}, "notes_on_the_results": {"notes": ["The plasma frequency is 4.53 eV in the ab plane and 4.35 along c, with a root mean square of 4.47. On their own k-mesh, these sums have 0.31 states per eV and atom at the Fermi level.", "The resistivity times λ is 18.2 × 10⁻¹⁶ Ω m² in the ab plane and 21.3 along c, with a harmonic mean of 19.1."]}, "run_times": {"this_property": ["r²SCAN single point with band energies, 2 runs (7 atoms, 320 k-points): 23 s (bands at 75 k-points) and 43 s (bands at 196 k-points) on 4 vCPUs (AMD EPYC).", "r²SCAN single point with band energies, 5 runs (7 atoms, 320 k-points): from 14 s (bands at 320 k-points) to 28 s (bands at 943 k-points) on 16 vCPUs (AMD EPYC), summing to 1.9 min.", "BoltzTraP2, band interpolation and Boltzmann transport, 4 runs (7 atoms, 5 bands): from 9 s (196 irreducible k-points) to 13 s (943 irreducible k-points) on 4 vCPUs (AMD EPYC), summing to 44 s.", "Together these used 37 vCPU-minutes."]}}